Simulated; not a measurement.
{"title": "Br dissolved in CuAl₂, between its sites and at its vacancies", "series": ["Br in intermetallic compounds, at vacancies", "Br in intermetallic compounds, between the sites", "Light impurities in CuAl₂, at Al vacancies", "Light impurities in CuAl₂, at Cu vacancies", "Light impurities in CuAl₂, between the sites"], "method": "Plane-wave PAW DFT in VASP 6.6.1, in a neutral periodic cell of the ideal crystal, of fixed size, with no spin–orbit coupling. The supercells have no spin, though PBEsol tested the guest's main structures for a moment. The learned potentials PET-MAD-S 1.6 and PET-OMat-S 1.0 proposed structures and shaped the optimiser's steps, and give none of the values. r²SCAN relaxed them with quicker settings: a coarse 2×2×2 k-mesh, a smearing of 0.2 eV, a cutoff of 400 eV, and softer PAW datasets, some with fewer semicore shells. Those also gave the guest's force constants, by central differences with the host held still. Its final energies are single points at 500 eV, with the recommended or harder datasets, on a 5×5×5 mesh in the coarse mesh's density (Harris's energy), extrapolated from a smearing of 0.1 eV to none. For those each structure was given any symmetry that it had within 0.1 Å, and stretched to those datasets' lattice, which was relaxed at 800 eV. r²SCAN+rVV10, PBEsol and RPBE gave single points at those structures on the coarse mesh, stretched to each one's own lattice (for r²SCAN+rVV10 only to first order, by the pressure), and take r²SCAN's correction for the mesh and its force constants. Each relaxed its own gases and elements.", "search": "Each potential relaxed the guest from starts all over the crystal and within 2.8 Å of each vacancy, and shook the lowest forms. Forms with a neighbour of another element in the vacancy, and the guest at that neighbour's site, were also sought. r²SCAN screened the unlike low ones by single points, and relaxed the likeliest. A lower form can be missed, and the guest meets no other defect or guest. Twenty random cases were searched again, harder and from another seed but with the same potentials. They gave no lower interstitial, and one trap that was 0.04 eV lower. ", "definitions": "A solution energy is that of putting one guest atom in the crystal, in the lowest form found, and is positive where that costs energy. It's static unless it has the zero-point energies, of the guest and the gas alone. At a vacancy the guest may take the empty site or lie beside it, and the removed atom joins its own pure element (face-centred cubic Al; face-centred cubic Cu), so those energies are lower in a crystal that is poor in that element, and the sites are not for one equilibrium. A binding energy is that gained when an interstitial guest meets a vacancy that is already there. A solubility is the guests per host atom in equilibrium with 1 bar of each named gas, for an ideal gas and guests that don't meet. Above about −2 it only says how far the guest's activity must fall for the solution to be dilute, and any compound that the guest forms with the host would cap it. Values at a temperature count the guest's own harmonic vibrations and its equivalent places, but not the host's vibrations, expansion, melting or changes of phase, which can be worth a decade or two. A relaxation volume is the defect's swelling of the crystal at a fixed shape: the rise in the cell's pressure times its volume, over the bulk modulus for an even scaling of the perfect crystal. A free crystal's can differ much where the crystal is anisotropic or its atoms shift under pressure, and a small one even in sign. The strain energy is roughly what the even swelling would release, and hasn't been taken off.", "known_errors": "We found no sound measurement for this sort of guest and host, so these values are unchecked. In tests, a still finer mesh moved solution and binding energies by up to 0.07 eV (6%) in eight cases, harder datasets at 600 eV by up to 0.04 eV (1%) in six, and a self-consistent density moved five solution energies by up to 0.03 eV (1%). Seventeen metals' vacancies were within 3% of a second program's. The fine mesh's own correction can be 0.6 eV (20 to 60%), so the other methods, which borrow it, aren't wholly independent. The cell's size wasn't tested. Relaxation volumes come from the coarse mesh, and were up to 12% off for five interstitials, and probably about 20% for copper's vacancy, though one doubtful test gave 50%.", "doubts": ["Some of these results are doubtful; see the notes after them."], "host": {"name": "CuAl₂", "structure": "the θ phase", "space_group": "I4/mcm (140)", "r²SCAN lattice constants, Å": [5.994, 5.994, 4.793], "r²SCAN bulk modulus, under a uniform stretch with no relaxation, GPa": 113, "supercell": "96 sites, about 12 Å or more from their images", "formation energy, eV per atom": {"r²SCAN": -0.16, "r²SCAN+rVV10": -0.15, "PBEsol": -0.17, "RPBE": -0.15}, "r²SCAN mean Bader charges, e": {"Cu": -2.06, "Al": 1.03}}, "forms": {"as an interstitial": {"solution energy, eV": {"from Br₂ gas": {"static": {"r²SCAN": 2.55, "r²SCAN+rVV10": 2.43, "PBEsol": 2.32, "RPBE": 2.47}, "with zero-point energies": {"r²SCAN": 2.57, "r²SCAN+rVV10": 2.45, "PBEsol": 2.34, "RPBE": 2.49}}, "from HBr, leaving H₂": {"static": {"r²SCAN": 3.09, "r²SCAN+rVV10": 2.96, "PBEsol": 2.85, "RPBE": 2.94}, "with zero-point energies": {"r²SCAN": 3.09, "r²SCAN+rVV10": 2.96, "PBEsol": 2.85, "RPBE": 2.95}}}, "agreement": "r²SCAN, r²SCAN+rVV10, PBEsol and RPBE put the static solution energy from Br₂ gas from 2.32 to 2.55 eV, a spread of 9% of r²SCAN's value.", "log₁₀ of the solubility in this form": {"under Br₂": {"100 °C": {"r²SCAN": -39.9, "r²SCAN+rVV10": -38.3, "PBEsol": -36.9, "RPBE": -38.9}, "400 °C": {"r²SCAN": -24.4, "r²SCAN+rVV10": -23.5, "PBEsol": -22.7, "RPBE": -23.8}, "800 °C": {"r²SCAN": -17.1, "r²SCAN+rVV10": -16.6, "PBEsol": -16.1, "RPBE": -16.8}}, "under HBr and H₂": {"100 °C": {"r²SCAN": -47.6, "r²SCAN+rVV10": -45.9, "PBEsol": -44.4, "RPBE": -45.7}, "400 °C": {"r²SCAN": -28.9, "r²SCAN+rVV10": -27.9, "PBEsol": -27.1, "RPBE": -27.8}, "800 °C": {"r²SCAN": -20.1, "r²SCAN+rVV10": -19.5, "PBEsol": -19.0, "RPBE": -19.4}}}, "r²SCAN's lowest form": {"form": "The guest lies 1.81 Å from the nearest site, which is one of Al. Sites with no atom of their own within 0.7 Å: Al (1.8 Å from the guest), Al (1.8 Å from the guest), Al (1.8 Å from the guest), Al (1.8 Å from the guest). An atom of Al (2.4 Å from the guest) lies off the sites, or shares one. An atom of Al (2.4 Å from the guest) lies off the sites, or shares one. An atom of Al (2.4 Å from the guest) lies off the sites, or shares one. An atom of Al (2.4 Å from the guest) lies off the sites, or shares one.", "guest's nearest atoms' distances, Å": {"Al": [2.44, 2.44, 2.44, 2.44], "Cu": [3.13, 3.13, 3.13, 3.13]}, "guest's Bader charge, e": -1.16, "guest's Bader volume, Å³": 23.3, "quanta of the guest's vibrations, meV": [19, 22, 22], "relaxation volume, Å³": 35.2, "strain energy of the fixed cell, eV": 0.32, "atoms around the guest (x y z from it, Å)": "Al 1.46 -1.46 1.29; Al -1.46 1.46 1.29; Al -1.46 -1.46 -1.29; Al 1.46 1.46 -1.29; Cu 3.13 0.00 0.00; Cu -3.13 0.00 0.00; Cu 0.00 3.13 0.00; Cu 0.00 -3.13 0.00; Al 2.15 2.15 1.30; Al -2.15 -2.15 1.30; Al 2.15 -2.15 -1.30; Al -2.15 2.15 -1.30"}}, "at the Al vacancy": {"lone vacancy's formation energy, eV": {"r²SCAN": 1.35, "r²SCAN+rVV10": 1.43, "PBEsol": 1.52, "RPBE": 1.31}, "solution energy, with the making of the vacancy, eV": {"from Br₂ gas": {"static": {"r²SCAN": 1.88, "r²SCAN+rVV10": 1.75, "PBEsol": 1.68, "RPBE": 1.92}, "with zero-point energies": {"r²SCAN": 1.89, "r²SCAN+rVV10": 1.76, "PBEsol": 1.7, "RPBE": 1.93}}, "from HBr, leaving H₂": {"static": {"r²SCAN": 2.42, "r²SCAN+rVV10": 2.28, "PBEsol": 2.22, "RPBE": 2.4}, "with zero-point energies": {"r²SCAN": 2.41, "r²SCAN+rVV10": 2.28, "PBEsol": 2.21, "RPBE": 2.39}}}, "binding energy, eV": {"static": {"r²SCAN": 2.02, "r²SCAN+rVV10": 2.1, "PBEsol": 2.15, "RPBE": 1.86}, "with zero-point energies": {"r²SCAN": 2.03, "r²SCAN+rVV10": 2.11, "PBEsol": 2.16, "RPBE": 1.86}}, "agreement": "r²SCAN, r²SCAN+rVV10, PBEsol and RPBE put the static binding energy from 1.86 to 2.15 eV, a spread of 14% of r²SCAN's value.", "log₁₀ of the vacancies per host atom that would trap half of the guests": {"100 °C": {"r²SCAN": -28.5, "r²SCAN+rVV10": -29.6, "PBEsol": -30.2, "RPBE": -26.2}, "400 °C": {"r²SCAN": -16.3, "r²SCAN+rVV10": -16.9, "PBEsol": -17.3, "RPBE": -15.0}, "800 °C": {"r²SCAN": -10.6, "r²SCAN+rVV10": -11.0, "PBEsol": -11.3, "RPBE": -9.9}}, "in r²SCAN": {"form": "The guest lies 1.06 Å from the nearest site, which is one of Al. Site with no atom of its own within 0.7 Å: Al (1.1 Å from the guest).", "guest's nearest atoms' distances, Å": {"Al": [2.56, 2.56, 2.61, 2.95, 3.26, 3.26], "Cu": [2.73, 2.73, 3.32, 3.32]}, "guest's Bader charge, e": -0.96, "guest's Bader volume, Å³": 23.9, "quanta of the guest's vibrations, meV": [13, 16, 17], "relaxation volume, Å³": 18.0, "strain energy of the fixed cell, eV": 0.08, "atoms around the guest (x y z from it, Å)": "Al -1.79 -0.79 -1.65; Al 0.79 1.79 -1.65; Al -1.73 1.73 0.88; Cu 2.65 0.53 -0.36; Cu -0.53 -2.65 -0.36; Al 1.71 -1.71 -1.70; Al 1.65 2.65 0.92; Al -2.65 -1.65 0.92; Cu -0.55 -2.56 2.04; Cu 2.56 0.55 2.04"}}, "at the Cu vacancy": {"lone vacancy's formation energy, eV": {"r²SCAN": 1.16, "r²SCAN+rVV10": 1.17, "PBEsol": 1.15, "RPBE": 1.02}, "solution energy, with the making of the vacancy, eV": {"from Br₂ gas": {"static": {"r²SCAN": 2.53, "r²SCAN+rVV10": 2.41, "PBEsol": 2.34, "RPBE": 2.41}, "with zero-point energies": {"r²SCAN": 2.54, "r²SCAN+rVV10": 2.42, "PBEsol": 2.36, "RPBE": 2.43}}, "from HBr, leaving H₂": {"static": {"r²SCAN": 3.07, "r²SCAN+rVV10": 2.94, "PBEsol": 2.87, "RPBE": 2.89}, "with zero-point energies": {"r²SCAN": 3.07, "r²SCAN+rVV10": 2.94, "PBEsol": 2.87, "RPBE": 2.89}}}, "binding energy, eV": {"static": {"r²SCAN": 1.18, "r²SCAN+rVV10": 1.18, "PBEsol": 1.13, "RPBE": 1.07}, "with zero-point energies": {"r²SCAN": 1.18, "r²SCAN+rVV10": 1.19, "PBEsol": 1.14, "RPBE": 1.08}}, "agreement": "r²SCAN, r²SCAN+rVV10, PBEsol and RPBE put the static binding energy from 1.07 to 1.18 eV, a spread of 9% of r²SCAN's value.", "log₁₀ of the vacancies per host atom that would trap half of the guests": {"100 °C": {"r²SCAN": -17.6, "r²SCAN+rVV10": -17.7, "PBEsol": -17.0, "RPBE": -16.2}, "400 °C": {"r²SCAN": -10.5, "r²SCAN+rVV10": -10.6, "PBEsol": -10.2, "RPBE": -9.7}, "800 °C": {"r²SCAN": -7.3, "r²SCAN+rVV10": -7.3, "PBEsol": -7.0, "RPBE": -6.7}}, "in r²SCAN": {"form": "The guest lies 1.13 Å from the nearest site, which is one of Al. Site with no atom of its own within 0.7 Å: Al (1.1 Å from the guest). An atom of Al (3.2 Å from the guest) stands on a site of Cu.", "guest's nearest atoms' distances, Å": {"Al": [2.53, 2.53, 2.59, 2.96, 3.24, 3.24], "Cu": [2.76, 2.85]}, "guest's Bader charge, e": -0.99, "guest's Bader volume, Å³": 24.2, "quanta of the guest's vibrations, meV": [14, 16, 18], "relaxation volume, Å³": 26.5, "strain energy of the fixed cell, eV": 0.18, "atoms around the guest (x y z from it, Å)": "Al -1.78 0.87 1.57; Al 0.86 -1.77 1.58; Al -1.72 -1.70 -0.94; Cu 2.69 -0.49 0.32; Cu -0.53 2.78 0.32; Al 1.72 1.74 1.66; Al -0.46 2.48 -2.03; Al 1.67 -2.61 -0.97; Al -2.73 1.65 -0.92; Cu 2.58 -0.50 -2.09"}}}, "notes_on_the_results": {"doubts": ["The fixed cell holds 0.32 eV of strain with the lowest interstitial, and in a larger one its energy would probably be lower by half of that or more."]}, "run_times": ["a perfect crystal, relaxed in r²SCAN in VASP, 4 runs (1 to 6 atoms): 50 to 1,471 s each on 32 vCPUs (AMD EPYC, Intel Xeon).", "a perfect crystal, relaxed in PBEsol in VASP, 3 runs (1 to 6 atoms): 27 to 657 s each on 32 vCPUs (AMD EPYC).", "a perfect crystal, relaxed in RPBE in VASP, 3 runs (1 to 6 atoms): 27 to 984 s each on 32 vCPUs (AMD EPYC, Intel Xeon).", "a perfect crystal, relaxed in r²SCAN+rVV10 in VASP, 3 runs (1 to 6 atoms): 52 to 1,586 s each on 32 vCPUs (AMD EPYC, Intel Xeon).", "a reference gas, relaxed in r²SCAN in VASP, with its vibrations, 3 runs (2 atoms): 171 to 225 s each on 16 vCPUs (AMD EPYC).", "a reference gas, relaxed in PBEsol in VASP, with its vibrations, 3 runs (2 atoms): 78 to 195 s each on 16 vCPUs (AMD EPYC).", "a reference gas, relaxed in RPBE in VASP, with its vibrations, 3 runs (2 atoms): 80 to 177 s each on 16 vCPUs (AMD EPYC).", "a reference gas, relaxed in r²SCAN+rVV10 in VASP, with its vibrations, 3 runs (2 atoms): 389 to 766 s each on 16 vCPUs (AMD EPYC).", "single points in r²SCAN and r²SCAN+rVV10 in VASP, with Bader charges by critic2, and r²SCAN's levels on the fine mesh, 12 runs (95 to 97 atoms): 1,627 to 5,840 s each on 32 vCPUs (AMD EPYC, Intel Xeon).", "a PBEsol single point in VASP, on the coarse mesh, 12 runs (95 to 97 atoms): 329 to 604 s each on 16 vCPUs (AMD EPYC, Intel Xeon).", "a RPBE single point in VASP, on the coarse mesh, 12 runs (95 to 97 atoms): 455 to 1,040 s each on 16 vCPUs (AMD EPYC, Intel Xeon).", "a search for forms and paths with the learned potential PET-MAD-S 1.6, which only proposes structures (97 atoms): 752 s on 8 vCPUs (AMD EPYC).", "a search for forms and paths with the learned potential PET-OMat-S 1.0, which only proposes structures (97 atoms): 511 s on 8 vCPUs (AMD EPYC).", "the choice of the next runs, with any further paths from the learned potential PET-MAD-S 1.6, 13 runs: 2 to 226 s each on 4 vCPUs (AMD EPYC, Intel Xeon).", "a r²SCAN single point in VASP, to screen a proposed structure, 50 runs (95 to 97 atoms): 283 to 1,026 s each on 16 vCPUs (AMD EPYC, Intel Xeon).", "a r²SCAN relaxation in VASP, with the guest's force constants, 8 runs (96 to 97 atoms): 1,107 to 2,105 s each on 32 vCPUs (AMD EPYC, Intel Xeon).", "a r²SCAN search for a saddle in VASP, with the guest's force constants and a descent to its ends, 8 runs (97 atoms): 2,221 to 7,431 s each on 32 vCPUs (AMD EPYC, Intel Xeon).", "a r²SCAN search for a saddle in VASP, from an elastic band, with the guest's force constants and a descent to its ends (97 atoms): 2,836 s on 32 vCPUs (AMD EPYC).", "PBEsol single points in VASP, with and without spin, 4 runs (96 to 97 atoms): 739 to 1,709 s each on 16 vCPUs (AMD EPYC, Intel Xeon).", "a search for single sites' forms with the learned potential PET-MAD-S 1.6, which only proposes structures, 2 runs (95 atoms): 163 to 310 s each on 4 vCPUs (AMD EPYC).", "a search for single sites' forms with the learned potential PET-OMat-S 1.0, which only proposes structures, 2 runs (95 atoms): 153 to 224 s each on 4 vCPUs (AMD EPYC).", "a r²SCAN relaxation in VASP, 2 runs (95 atoms): 719 to 794 s each on 32 vCPUs (AMD EPYC, Intel Xeon).", "a search for the guest's forms at a vacancy with the learned potential PET-MAD-S 1.6, which only proposes structures, 4 runs (96 atoms): 89 to 265 s each on 8 vCPUs (AMD EPYC, Intel Xeon).", "a search for the guest's forms at a vacancy with the learned potential PET-OMat-S 1.0, which only proposes structures, 2 runs (96 atoms): 166 to 209 s each on 8 vCPUs (AMD EPYC)."]}